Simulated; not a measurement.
{"film": "amorphous In–Ga–Zn oxide (In:Ga:Zn = 2:1:3)", "defect": "one H in an oxygen vacancy", "series": "Single H atoms in oxygen vacancies in amorphous In–Ga–Zn oxide (In:Ga:Zn = 2:1:3), from site to site", "method": "Plane-wave PAW DFT in our DFT code, at the one k-point (¼, ¼, ¼) and at the film's own fixed lattice. r²SCAN found the structures, with the middle of a smooth cutoff at 330 eV in the searches and then at 540 eV. HSE06, DD-PBE0 and HISS are single points at those structures, at 510 eV. DD-PBE0 has 1/ε∞ = 0.26 of exact exchange, by the film's calculated ε∞, and HISS is a double range-separated hybrid. An even number of electrons was relaxed without spin, and then tested for a lower magnetic state in r²SCAN, but in the hybrids only at saddles with a narrow gap. \"HSE06, relaxed\" is no single point, but has each structure converged again in HSE06. At each charge DFT relaxed starting structures about the site, and for a full shell that stayed there a learned potential proposed more. The lowest form at the site was taken, which needn't be the lowest in the cell. Where hops were searched, it then settled, step by step, into any lower minimum that it reaches with its electrons kept, either over less than 0.2 eV or, if that minimum is no hop away, by a way no higher than its lowest hop. Values are for the settled form unless they say otherwise. Only forms with the H on metal were searched, and a hydroxyl beside trapped electrons may lie lower. Further electrons count as the defect's if a metal within 4.2 Å of the H has a good share of them, so their trap may be a new bond beside it. Some starts at −1 moved metals or an O by 1 to 3 Å to make room for one, and how fast such a form arises is unknown. The learned potential followed up only the first round of those starts, and only where that gave a new or lower form. A hop moves an O or H by over 1.5 Å to another site, or changes what an H is bonded to. It keeps any trapped electrons at every minimum and saddle on its way, and in r²SCAN has a barrier back of at least 0.15 eV. Its barrier is r²SCAN's highest saddle over the start, with no zero-point energy or correction for images. Where it has several, those within 0.1 eV of that one were tested too, and some lower ones, as where its prefactor is large. Its rate adds the waiting time over any of them that lengthens the wait by a quarter or more in some method. An untested one may still be the slowest. A rate is along that one way, and counts no time in any minimum but the start. A hop's end may fall further. A single hop may be undone, so these aren't the activation energies of diffusion. Climbing-image nudged elastic bands (NEBs) ran towards the likeliest neighbouring minima. A saddle was sought at each hump, and any that converged was relaxed down both sides, until saddles, or NEBs with no hump, joined the two ends, or a few rounds had run. The lowest hops found are given, with each sort of end in turn. Rates are from harmonic transition-state theory with quantum modes and no thermal expansion, times Skodje and Truhlar's tunnelling factor for a parabolic barrier. A prefactor is one saddle's rate divided by exp(−barrier/kT), so it includes the zero-point energy, which the barrier leaves out. Every method's rate has r²SCAN's prefactor, in which any other mode within 15 cm⁻¹ of zero counts as 15. The modes are the whole cell's, at the lower cutoff. Structures and charges are r²SCAN's. In, Ga and Zn count as bonded to O within 2.65, 2.35 and 2.5 Å, and to H within 2.45, 2.2 and 2.25. A bond to O is broken or made if it passes that by 0.15 Å on both sides. Coordinates are in Å from the O, the vacant site, the H or the middle of two H.", "film's_making": "The film is modelled by 7 cubic, periodic and stoichiometric cells of 162 atoms, with no surface and no hydrogen of their own. A learned potential cooled each from a melt, at 10 K/ps from 1,900 to 700 K, at no pressure. 3 more of this film's cells were dropped for beginning to crystallise. r²SCAN relaxed the cells to zero pressure, though a cube keeps a shear stress of about 1 GPa, and aged them: it put a vacancy (neutral, and +2) or a proton at each O, or a hydride beside each metal atom, relaxed, undid that and relaxed again, and kept any form that was over 0.04 eV lower with no O–O or metal–metal bond. A wider search can still find lower ones. A sputtered or ALD film isn't made so, and its structure may differ.", "known_errors": "At 34 sites r²SCAN's search was repeated with twice the effort and another seed. Of their 50 lowest barriers, 37 stayed within 0.05 eV. The rest moved by a median of 24%, and three several-fold, mostly as the defect began in another form. At the full cutoff and with opposite finite differences, 12 hops' r²SCAN prefactors moved by 0.08 of a decade (root mean square; 20%), but the harmonic approximation itself wasn't tested. Converged again in cells eight times as large, in r²SCAN at the lower cutoff, 61 barriers moved by 0.10 eV (root mean square; 12% of their mean), and most where the defect rearranges the film widely. Nine more had saddles whose filled level lay over r²SCAN's conduction edge or within 0.3 eV of it, and at least four of those ionised. Even with their electrons kept at the defect, the nine fell by 25% on average (17% in HSE06 at those structures), and two by over 75%. At the same structures, 31 r²SCAN barriers differed in VASP by 0.05 eV (root mean square; 6%). Against the RPA at the same structures, 36 barriers of defects with H were on average 12% lower in r²SCAN, and 7 to 8% in HSE06 and DD-PBE0, while HISS's scattered by 12%. For 24 of bare vacancies, the root mean square difference was 5% in HSE06 and DD-PBE0, 10% in r²SCAN and 14% in HISS.", "lab_check": "We found no measured barrier or rate that is known to be this defect's, so these values are unchecked. Models of films' anneals and transistors' drift that were built on like calculations have missed their tests against measurements.", "cell": {"atoms": "In24 Ga12 Zn36 O90", "side_Å": 12.76, "film's_density_g/cm³": 6.06}, "site": "cell 7, site 80 (GaZn2), an O that was chosen at random, apart from its cell's others", "charges": [{"charge": "+1", "start": {"vacant_O_site_in_the_perfect_film": {"its_metals_(and_how_many_O_each_has)": "Ga at 1.78 Å (4 O), Zn at 1.88 Å (4 O), Zn at 1.97 Å (4 O)", "Bader_charge_e": -1.29, "electron's_potential_energy_over_the_mean_at_O_eV": 0.37}, "hydrogen_is": "H on metal", "hydrogen": [{"nearest_O_Å": 2.413, "its_metals": "Ga at 1.57 Å (3 O), Zn at 1.99 Å (4 O)", "Bader_charge_e": -0.41}]}, "search": "36 relaxations at neighbouring places, 25 NEBs and 28 saddles", "hops": [{"hop": "from H on metal to a hydroxyl", "saddles_on_the_way": 1, "H_moves_Å": [2.48], "film's_change": {"furthest_move": "O by 0.61 Å", "move_over_0.5_Å": "1 O", "bonds_broken": "1 In–O"}, "saddle": {"its_unstable_mode_moves_most": "H", "hydrogen": [{"nearest_O_Å": 1.404, "next_O_Å": 2.58, "between_those_O_Å": 2.86, "nearest_O's_metals": "Ga at 1.86 Å (4 O), Zn at 1.95 Å (4 O), In at 2.29 Å (5 O)", "its_metals": "Ga at 1.73 Å (3 O)", "Bader_charge_e": 0.1}], "atoms_within_3.5_Å_of_the_moving_H_xyz": "H 0.00 0.00 0.00; O -0.51 1.05 -0.78; Ga 0.22 -1.64 0.48; Ga -0.28 2.50 0.37; O 0.97 1.82 1.55; O -1.58 -2.08 -0.15; Zn 2.51 0.60 0.85; O 2.56 0.47 -1.17; O 0.22 -1.29 -2.66; Zn -2.89 -0.78 0.39; Zn -2.13 1.07 -1.87; In 1.18 1.90 -2.08; O 1.60 -2.56 -0.66; Zn 0.43 0.61 3.19; Zn -1.21 -2.42 -2.06", "imaginary_wavenumber_cm⁻¹": 1137}, "end": {"hydrogen_is": "a hydroxyl", "hydrogen": [{"nearest_O_Å": 1.009, "next_O_Å": 1.66, "between_those_O_Å": 2.63, "nearest_O's_metals": "Ga at 1.90 Å (4 O), Zn at 1.98 Å (4 O), In at 2.35 Å (5 O)", "Bader_charge_e": 0.63}], "trapped_electrons": {"of_the_highest_filled_level": "Ga with 3 O has 23% (and gains 0.83 e), Zn with 4 O has 13% (and gains 0.23 e)", "closest_of_those_metals": "Ga–Zn at 2.67 Å, against 3.45 in the perfect film"}}, "end_over_the_start_eV": {"r²SCAN": 0.1, "HSE06": 0.03, "DD-PBE0": 0.05, "HISS": 0.24, "HSE06, relaxed": 0.03}, "barrier_eV": {"r²SCAN": 0.96, "HSE06": 1.07, "DD-PBE0": 1.1, "HISS": 1.37, "HSE06, relaxed": 1.08}, "barrier's_range_across_methods": {"eV": 0.4, "percent_of_their_mean": 36}, "zero-point_change_eV": -0.11, "rates": {"100 °C": {"prefactor_THz": 540.0, "log10_of_the_rate_per_second": {"r²SCAN": 1.7, "HSE06": 0.2, "DD-PBE0": -0.1, "HISS": -3.7, "HSE06, relaxed": 0.2}, "range_in_decades": 5.5, "H's_rate_over_D's": 3.2}, "250 °C": {"prefactor_THz": 180.0, "log10_of_the_rate_per_second": {"r²SCAN": 5.0, "HSE06": 3.9, "DD-PBE0": 3.7, "HISS": 1.1, "HSE06, relaxed": 3.9}, "range_in_decades": 3.9, "H's_rate_over_D's": 2.1}, "400 °C": {"prefactor_THz": 110.0, "log10_of_the_rate_per_second": {"r²SCAN": 6.8, "HSE06": 6.0, "DD-PBE0": 5.8, "HISS": 3.8, "HSE06, relaxed": 6.0}, "range_in_decades": 3.0, "H's_rate_over_D's": 1.8}}}, {"hop": "from H on metal to a hydroxyl", "saddles_on_the_way": 1, "H_moves_Å": [2.28], "film's_change": {"furthest_move": "O by 0.85 Å", "move_over_0.5_Å": "1 O and 1 Zn", "bonds_broken": "1 In–O and 1 Zn–O", "bonds_made": "1 Zn–O"}, "saddle": {"its_unstable_mode_moves_most": "H", "hydrogen": [{"nearest_O_Å": 1.53, "its_metals": "Zn at 1.80 Å (3 O), Ga at 1.88 Å (3 O)", "Bader_charge_e": -0.1}], "atoms_within_3.5_Å_of_the_moving_H_xyz": "H 0.00 0.00 0.00; O 0.46 -0.68 1.29; Zn -0.16 1.80 0.06; Ga -0.28 -0.48 -1.80; Zn 2.28 -0.76 0.69; O -0.12 -2.23 -1.15; Zn -0.13 -2.59 0.78; O 2.81 0.16 -0.97; Zn -0.98 -0.76 2.76; O 1.38 2.51 1.18; O -1.74 2.66 0.68; O -2.61 0.20 2.06; O -1.84 -2.26 1.64; Ga -3.10 -1.19 0.53; O -1.88 -0.51 -2.74; O 1.11 -0.90 -3.05; Zn 2.13 1.83 -1.88; O 0.52 3.11 -1.32", "imaginary_wavenumber_cm⁻¹": 1148}, "end": {"hydrogen_is": "a hydroxyl", "hydrogen": [{"nearest_O_Å": 0.978, "next_O_Å": 2.63, "between_those_O_Å": 2.95, "nearest_O's_metals": "Zn at 1.99 Å (4 O), Zn at 2.15 Å (5 O), Zn at 2.19 Å (4 O)", "Bader_charge_e": 0.52}], "trapped_electrons": {"of_the_highest_filled_level": "Ga with 3 O has 18% (and gains 0.75 e), Zn with 3 O has 14% (and gains 0.41 e)", "closest_of_those_metals": "Ga–Zn at 2.64 Å, against 3.45 in the perfect film"}}, "end_over_the_start_eV": {"r²SCAN": -0.08, "HSE06": -0.13, "DD-PBE0": -0.13, "HISS": -0.01, "HSE06, relaxed": -0.14}, "barrier_eV": {"r²SCAN": 1.04, "HSE06": 1.08, "DD-PBE0": 1.09, "HISS": 1.24, "HSE06, relaxed": 1.07}, "barrier's_range_across_methods": {"eV": 0.2, "percent_of_their_mean": 18}, "zero-point_change_eV": -0.06, "rates": {"100 °C": {"prefactor_THz": 77.0, "log10_of_the_rate_per_second": {"r²SCAN": -0.1, "HSE06": -0.7, "DD-PBE0": -0.9, "HISS": -2.8, "HSE06, relaxed": -0.6}, "range_in_decades": 2.7, "H's_rate_over_D's": 3.3}, "250 °C": {"prefactor_THz": 31.0, "log10_of_the_rate_per_second": {"r²SCAN": 3.5, "HSE06": 3.1, "DD-PBE0": 3.0, "HISS": 1.6, "HSE06, relaxed": 3.1}, "range_in_decades": 1.9, "H's_rate_over_D's": 2.1}, "400 °C": {"prefactor_THz": 22.0, "log10_of_the_rate_per_second": {"r²SCAN": 5.6, "HSE06": 5.3, "DD-PBE0": 5.1, "HISS": 4.1, "HSE06, relaxed": 5.3}, "range_in_decades": 1.5, "H's_rate_over_D's": 1.8}}}, {"hop": "H moves among the metals", "saddles_on_the_way": 1, "H_moves_Å": [2.45], "film's_change": {"furthest_move": "Ga by 1.09 Å", "move_over_0.5_Å": "1 Ga, 2 Zn, 1 O and 2 In", "bonds_broken": "2 In–O and 1 Zn–O", "bonds_made": "2 In–O, 1 Ga–O and 1 Zn–O"}, "saddle": {"its_unstable_mode_moves_most": "H", "hydrogen": [{"nearest_O_Å": 2.438, "its_metals": "Zn at 1.64 Å (3 O), Zn at 2.06 Å (4 O)", "Bader_charge_e": -0.45}], "atoms_within_3.5_Å_of_the_moving_H_xyz": "H 0.00 0.00 0.00; Zn -1.34 -0.60 -0.73; Zn 1.39 0.04 1.51; Ga 0.67 1.87 -1.16; O 2.03 1.34 -0.02; O -0.06 1.02 2.23; O 0.41 0.73 -2.56; O -0.62 -2.02 -1.85; O -2.46 -1.36 0.68; O -0.78 2.97 -0.63; In -1.06 2.56 1.47; O -2.56 0.62 -1.84", "imaginary_wavenumber_cm⁻¹": 244}, "end": {"hydrogen_is": "H on metal", "hydrogen": [{"nearest_O_Å": 2.416, "its_metals": "Zn at 1.66 Å (3 O), Ga at 1.78 Å (4 O)", "Bader_charge_e": -0.46}]}, "end_over_the_start_eV": {"r²SCAN": 1.42, "HSE06": 1.27, "DD-PBE0": 1.26, "HISS": 1.09}, "barrier_eV": {"r²SCAN": 1.6, "HSE06": 1.46, "DD-PBE0": 1.45, "HISS": 1.29, "HSE06, relaxed": 1.45}, "barrier's_range_across_methods": {"eV": 0.31, "percent_of_their_mean": 21}, "zero-point_change_eV": 0.02, "rates": {"100 °C": {"prefactor_THz": 38.0, "log10_of_the_rate_per_second": {"r²SCAN": -8.0, "HSE06": -6.1, "DD-PBE0": -6.0, "HISS": -3.9, "HSE06, relaxed": -6.0}, "range_in_decades": 4.2, "H's_rate_over_D's": 1.5}, "250 °C": {"prefactor_THz": 44.0, "log10_of_the_rate_per_second": {"r²SCAN": -1.8, "HSE06": -0.4, "DD-PBE0": -0.3, "HISS": 1.2, "HSE06, relaxed": -0.3}, "range_in_decades": 3.0, "H's_rate_over_D's": 1.4}, "400 °C": {"prefactor_THz": 46.0, "log10_of_the_rate_per_second": {"r²SCAN": 1.7, "HSE06": 2.8, "DD-PBE0": 2.8, "HISS": 4.0, "HSE06, relaxed": 2.8}, "range_in_decades": 2.3, "H's_rate_over_D's": 1.3}}, "notes": ["At the end, relaxing in HSE06 led to another structure, with a move of 1.1 Å, so that has no value."]}]}], "note_on_the_runs": "A run of rough relaxations has up to four, with the time of all and the steps of the longest.", "run_times": ["rough r²SCAN relaxations of a search, in our DFT code, 9 runs (162 atoms): 352 to 745 s each on 4 vCPUs (AMD EPYC, Intel Xeon).", "rough r²SCAN bands, with their saddles and descents, in our DFT code, 25 runs (162 atoms): 137 to 2,820 s each on 8 vCPUs (AMD EPYC, Intel Xeon).", "r²SCAN saddle search and single point, in our DFT code, 3 runs (162 atoms): 208 to 326 s each on 8 vCPUs (AMD EPYC, Intel Xeon).", "single points in HSE06, DD-PBE0, HISS, with the search for lower states, in our DFT code, 6 runs (162 atoms): 785 to 1,997 s each on 16 vCPUs (AMD EPYC, Intel Xeon).", "HSE06 saddle search and single point, in our DFT code, 3 runs (162 atoms): 768 to 1,886 s each on 16 vCPUs (AMD EPYC, Intel Xeon).", "r²SCAN relaxation and single point, in our DFT code, 3 runs (162 atoms): 170 to 552 s each on 8 vCPUs (AMD EPYC, Intel Xeon).", "HSE06 relaxation and single point, in our DFT code, 3 runs (162 atoms): 564 to 956 s each on 16 vCPUs (Intel Xeon).", "the whole cell's rough r²SCAN force constants, by finite differences, in our DFT code, 4 runs (162 atoms): 10,358 to 14,659 s each on 4 vCPUs (AMD EPYC)."]}